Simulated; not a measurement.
{"material": "P4/nmm ZrS(001) on Cmcm InPO₄(011)", "family": "metals on semiconductors and insulators", "design": {"substrate": "InPO4", "film": "ZrS", "fit": 1}, "method": "One abrupt interface between two stoichiometric slabs in vacuum, at 0 K, with the film strained to the substrate. Indices are on the axes of each space group's standard setting. Each crystal was relaxed beforehand in r²SCAN+rVV10 in VASP. The learned potential PET-MAD ranked its faces and endings, and with D3 chose the arrangement, and but for magnetic metals and some other magnets set the film's thinning and inner displacements and each slab's far face, which DFT holds as they are. r²SCAN+rVV10 in our DFT code (PAW, 480 eV, dipole correction) relaxed up to 6 Å on each side of the interface, and the same atoms of each slab alone, for up to three pairs of endings. The values are those of the pair with the highest work of separation less the cost of its two cuts, which is the potential's less what the bare slabs gain in DFT. Band edges are those of the unstrained bulk crystals in HSE06, plus any spin–orbit shift from r²SCAN in VASP, lined up by the atoms' potentials in each slab's middle, and followed to the interface along any field there.", "check_against_measurements": {"summary": "The barriers were compared with published measurements on 249 pairs, whatever face was measured and with a pair's two barriers related by its measured gap, and were 0.45 eV off for electrons and 0.53 for holes (root mean square), with the largest misses on wide gaps. Their differences between two substrates under one metal beat predicting none, though for electrons only narrowly without the gaps of over 5 eV, but those between two metals on one substrate didn't: they were 0.44 eV off against 0.38, though 70% of those measured at 0.2 eV or more had the right sign. The works were compared with those of 62 pairs, mostly from liquid drops on ceramics or glass and then raised by 28% (the median by which the solid metals' calculated surface energies exceed their liquids' measured surface tensions), and were 0.76 J/m² too high on average, most of all on nitrides, SiC and diamond, and their differences were worse than predicting none (1.04 against 0.54 J/m²). The dipole is unchecked. Where two metals' barriers were calculated to differ by 0.65 eV or more, the measured difference was typically a third of that, so a ranking of metals is the calculation's, and may not hold in real contacts. The 25 electron barriers that were calculated at 0.6 eV or less, with 1.5 eV or more for holes, were 0.5 eV too low on average. About a fifth of the library was added after this comparison: most of its magnets, ordered alloys and semimetals, every crystal of over 24 atoms, and those with Pr, Nd or a noble gas. Eleven electron barriers with those metals, seven of them Cr's, were then 0.77 eV off, or 0.43 without Cr on BN, which was 2.2 eV too low. Three more were stopped unfinished.", "properties": {"electron barrier": {"bar": "missed, with an error in a change of substrate of 0.63 eV, against a bar of 0.40 and 1.31 for predicting no change", "least_change_taken_as_resolved": "0.65 eV"}, "hole barrier": {"bar": "missed, with an error in a change of substrate of 0.80 eV, against a bar of 0.40 and 1.71 for predicting no change", "least_change_taken_as_resolved": "0.8 eV"}}, "failed": {"a barrier's change between two metals on one substrate": "an error of 0.44 eV, against a bar of 0.40 and 0.38 for predicting no change", "work of separation": "an error in a change of 1.04 J/m², against a bar of 0.45 and 0.54 for predicting no change"}}, "known_limit": "Against measurements of liquid metals on crystals with a gap, this method's works of separation did worse than predicting no change. They are those of ideal, clean faces, and can be many times the measured ones, above all on diamond, SiC and nitrides.", "warnings": ["Nothing tests how far the two crystals would react in time, or whether this interface could be grown. Other faces, endings or oxygen contents can give very different values."], "caution": "Some of these results are doubtful; see the notes after them.", "substrate": {"formula": "InPO4", "space_group": "Cmcm", "lattice_lengths_A": [5.329, 7.944, 6.783], "face": "(011)", "cells_in_the_ending": 1, "outer_planes_before_relaxing": "O₄, P at 0.6 Å, In₂ at 1.1 Å, P at 1.7 Å", "on_the_relaxed_bare_face": "each element's outermost atom lies at a depth of 0.0 Å for O, 0.6 Å for P and 1.0 Å for In", "hse06_gap_eV": 4.53, "r2scan_rvv10_gap_without_spin_orbit_coupling_eV": 3.34, "spin_orbit_coupling_included": true, "bare_ionisation_energy_eV": 8.9, "bare_electron_affinity_eV": 4.37}, "film": {"formula": "ZrS", "space_group": "P4/nmm", "lattice_lengths_A": [3.592, 3.592, 5.526], "face": "(001)", "cells_in_the_ending": 1, "outer_planes_before_relaxing": "S, Zr at 0.6 Å, Zr at 2.7 Å", "on_the_relaxed_bare_face": "each element's outermost atom lies at a depth of 0.0 Å for S and 0.6 Å for Zr", "note": "The lattice lengths are the unstrained crystal's, and the bare levels the strained film's.", "bare_work_function_eV": 3.39}, "fit": "4 cells of ZrS(001) on 1 of InPO₄(011), with [110] along [100], in 55.7 Å² and 132 atoms; the film is strained by +4.9% and +2.8% in the plane and −4.4% along its normal", "values": {"electron_barrier_eV": 0.93, "hole_barrier_eV": 3.6, "work_of_separation_J_per_m2": 1.59, "shortest_distance_across_A": 2.13, "interface_dipole_eV": -1.91}, "standard_errors": {}, "definitions": {"electron_barrier_eV": "The substrate's conduction edge less the Fermi level.", "hole_barrier_eV": "The Fermi level less the substrate's valence edge.", "work_of_separation_J_per_m2": "The energy to part the interface into two relaxed slabs, with the film still strained.", "shortest_distance_across_A": "The shortest distance between an atom of the substrate and one of the film.", "interface_dipole_eV": "How far joining raises the film's levels against the substrate's, from where a common vacuum level puts them."}, "search": ["the learned potential PET-MAD, with D3's dispersion, relaxed 32 placings, and has a work of separation of 1.49 J/m² for this one", "InPO₄ ends, before relaxing and in one cell of its face, in O₄, P at 0.6 Å, In₂ at 1.1 Å, P at 1.7 Å", "ZrS ends, before relaxing and in one cell of its face, in S, Zr at 0.6 Å, Zr at 2.7 Å"], "other_endings": [], "bonding": "shortest distance across 2.13 Å (Zr–O, the film's atom first); contacts within 1.17 times their covalent radii and 0.7 Å of both atoms' shortest: Zr–O 5.4 per nm² at 2.13–2.30 Å, Zr–In 1.8 per nm² at 3.08 Å", "structure": {"cell_A": [[5.329, 0.0, 0.0], [0.0, 10.446, 0.0], [0.0, 0.0, 48.0]], "symbols": "O O O O P In In P O O O O O O O O P In In P O O O O O O O O P In In P O O O O O O O O P In In P O O O O O O O O P In In P O O O O O O O O P In In P O O O O O O O O P In In P O O O O S Zr Zr S S Zr Zr S S Zr Zr S S Zr Zr S S Zr Zr S S Zr Zr S S Zr Zr S S Zr Zr S S Zr Zr S S Zr Zr S S Zr Zr S S Zr Zr S", "substrate_atoms": 84, "positions_from_the_learned_potential_A": [[1.26, 1.24, 7.34], [4.07, 1.23, 7.33], [0.01, 9.51, 7.4], [5.33, 4.18, 7.18], [0.0, 0.57, 7.88], [2.67, 2.31, 8.39], [0.0, 7.88, 8.56], [0.0, 4.44, 8.62], [5.33, 0.65, 9.42], [5.32, 5.96, 9.05], [4.04, 3.84, 9.35], [1.3, 3.84, 9.34], [3.93, 8.65, 9.96], [1.4, 8.66, 9.96], [2.66, 6.53, 10.01], [2.66, 1.14, 10.12], [2.67, 7.94, 10.54], [0.0, 9.95, 11.09], [2.67, 4.65, 10.91], [2.66, 1.43, 11.59], [2.66, 8.18, 12.02], [2.66, 2.89, 12.0], [1.4, 0.75, 12.22], [3.93, 0.75, 12.21], [1.28, 5.57, 12.46], [4.05, 5.57, 12.46], [5.33, 3.45, 12.61], [0.0, 8.59, 12.68], [0.0, 4.89, 13.07], [2.66, 6.86, 13.62], [0.0, 1.64, 13.62], [0.0, 8.83, 14.17], [0.0, 5.13, 14.57], [0.0, 10.27, 14.64], [4.06, 8.14, 14.76], [1.27, 8.14, 14.76], [3.94, 2.56, 15.06], [1.39, 2.56, 15.06], [2.66, 0.43, 15.18], [2.66, 5.57, 15.25], [2.66, 1.87, 15.65], [0.0, 3.84, 16.2], [2.66, 9.06, 16.2], [2.66, 5.81, 16.75], [2.66, 2.11, 17.15], [2.66, 7.25, 17.22], [1.39, 5.12, 17.34], [3.94, 5.12, 17.34], [1.27, 9.98, 17.64], [4.06, 9.98, 17.64], [0.0, 7.86, 17.76], [0.0, 2.55, 17.83], [0.0, 9.29, 18.23], [2.66, 0.82, 18.78], [0.0, 6.04, 18.78], [0.0, 2.79, 19.33], [5.33, 9.53, 19.73], [5.32, 4.22, 19.82], [4.06, 2.09, 19.95], [1.27, 2.1, 19.94], [3.96, 6.95, 20.19], [1.39, 6.97, 20.24], [2.64, 4.83, 20.56], [2.64, 10.0, 20.43], [2.69, 6.33, 20.81], [0.04, 8.3, 21.42], [2.65, 2.93, 21.37], [2.74, 10.12, 21.93], [2.77, 6.69, 22.28], [2.61, 1.14, 22.46], [1.48, 9.46, 22.6], [4.0, 9.47, 22.48], [1.13, 3.79, 23.04], [3.89, 3.78, 22.97], [5.21, 1.67, 23.39], [0.18, 6.92, 23.05], [5.15, 3.15, 23.66], [2.43, 5.3, 23.71], [1.35, 0.41, 24.35], [5.2, 6.9, 24.52], [5.06, 3.49, 25.14], [5.11, 8.27, 25.22], [3.94, 6.11, 24.84], [1.12, 6.13, 25.18], [2.05, 0.72, 40.82], [2.05, 8.56, 40.18], [2.08, 0.73, 38.18], [2.08, 8.56, 37.62], [2.06, 0.74, 35.33], [2.06, 8.58, 34.92], [2.07, 0.74, 32.73], [2.07, 8.58, 32.31], [2.24, 0.76, 29.93], [1.86, 8.57, 29.68], [1.89, 0.76, 27.3], [2.24, 8.56, 27.13], [2.05, 5.94, 40.82], [2.05, 3.33, 40.18], [2.08, 5.95, 38.18], [2.08, 3.34, 37.62], [2.06, 5.96, 35.33], [2.06, 3.35, 34.92], [2.07, 5.97, 32.73], [2.07, 3.35, 32.31], [2.31, 5.95, 29.96], [1.94, 3.35, 29.55], [1.75, 5.98, 27.34], [2.24, 3.39, 26.96], [4.72, 3.33, 40.82], [4.72, 0.72, 40.18], [4.75, 3.34, 38.18], [4.75, 0.73, 37.62], [4.73, 3.35, 35.33], [4.73, 0.74, 34.92], [4.73, 3.36, 32.73], [4.73, 0.74, 32.31], [4.67, 3.42, 29.92], [4.99, 0.81, 29.57], [4.96, 3.32, 27.23], [4.61, 0.73, 27.01], [4.72, 8.55, 40.82], [4.72, 5.94, 40.18], [4.75, 8.56, 38.18], [4.75, 5.95, 37.62], [4.73, 8.57, 35.33], [4.73, 5.97, 34.92], [4.73, 8.58, 32.73], [4.73, 5.97, 32.31], [4.59, 8.7, 29.97], [5.09, 6.15, 29.83], [4.95, 8.59, 27.33], [4.51, 5.94, 27.44]], "relaxed_positions_A": [[1.26, 1.24, 7.34], [4.07, 1.23, 7.33], [0.01, 9.51, 7.4], [5.33, 4.18, 7.18], [0.0, 0.57, 7.88], [2.67, 2.31, 8.39], [0.0, 7.88, 8.56], [0.0, 4.44, 8.62], [5.33, 0.65, 9.42], [5.32, 5.96, 9.05], [4.04, 3.84, 9.35], [1.3, 3.84, 9.34], [3.93, 8.65, 9.96], [1.4, 8.66, 9.96], [2.66, 6.53, 10.01], [2.66, 1.14, 10.12], [2.67, 7.94, 10.54], [0.0, 9.95, 11.09], [2.67, 4.65, 10.91], [2.66, 1.43, 11.59], [2.66, 8.18, 12.02], [2.66, 2.89, 12.0], [1.4, 0.75, 12.22], [3.93, 0.75, 12.21], [1.28, 5.57, 12.46], [4.05, 5.57, 12.46], [5.33, 3.45, 12.61], [0.0, 8.59, 12.68], [0.0, 4.89, 13.07], [2.66, 6.86, 13.62], [0.0, 1.64, 13.62], [0.0, 8.83, 14.17], [0.0, 5.13, 14.57], [0.0, 10.27, 14.64], [4.06, 8.14, 14.76], [1.27, 8.14, 14.76], [3.94, 2.56, 15.06], [1.39, 2.56, 15.06], [2.66, 0.43, 15.18], [2.66, 5.57, 15.25], [2.66, 1.87, 15.65], [0.0, 3.84, 16.2], [2.66, 9.06, 16.2], [2.66, 5.81, 16.75], [2.66, 2.11, 17.15], [2.66, 7.25, 17.22], [1.39, 5.12, 17.34], [3.94, 5.12, 17.34], [1.27, 9.98, 17.64], [4.06, 9.98, 17.64], [0.0, 7.86, 17.76], [0.0, 2.55, 17.83], [0.0, 9.29, 18.23], [2.66, 0.82, 18.78], [0.0, 6.04, 18.78], [0.0, 2.79, 19.33], [5.33, 9.52, 19.73], [5.34, 4.23, 19.8], [4.05, 2.1, 19.93], [1.27, 2.09, 19.93], [3.96, 6.95, 20.16], [1.39, 6.95, 20.22], [2.66, 4.81, 20.47], [2.65, 9.97, 20.38], [2.69, 6.29, 20.78], [0.05, 8.29, 21.43], [2.63, 2.95, 21.4], [2.74, 10.11, 21.89], [2.78, 6.62, 22.26], [2.63, 1.13, 22.4], [1.48, 9.45, 22.54], [3.99, 9.46, 22.45], [1.13, 3.8, 23.03], [3.9, 3.78, 22.95], [5.22, 1.67, 23.33], [0.23, 6.94, 23.05], [5.16, 3.14, 23.65], [2.44, 5.3, 23.76], [1.3, 0.36, 24.36], [5.24, 6.91, 24.53], [5.07, 3.46, 25.13], [5.13, 8.27, 25.23], [3.98, 6.11, 24.8], [1.15, 6.15, 25.19], [2.07, 0.71, 40.85], [2.07, 8.55, 40.21], [2.1, 0.72, 38.21], [2.1, 8.56, 37.66], [2.08, 0.73, 35.36], [2.08, 8.57, 34.95], [2.08, 0.74, 32.76], [2.08, 8.57, 32.35], [2.29, 0.75, 29.98], [1.86, 8.57, 29.71], [1.81, 0.72, 27.39], [2.23, 8.55, 27.16], [2.07, 5.93, 40.85], [2.07, 3.32, 40.21], [2.1, 5.94, 38.21], [2.1, 3.33, 37.66], [2.08, 5.95, 35.36], [2.08, 3.34, 34.95], [2.08, 5.96, 32.76], [2.08, 3.35, 32.35], [2.35, 5.95, 30.03], [1.89, 3.36, 29.63], [1.7, 5.98, 27.42], [2.22, 3.37, 27.02], [4.73, 3.32, 40.85], [4.73, 0.71, 40.21], [4.76, 3.33, 38.21], [4.76, 0.72, 37.66], [4.74, 3.34, 35.36], [4.74, 0.73, 34.95], [4.75, 3.35, 32.76], [4.75, 0.73, 32.35], [4.62, 3.34, 29.93], [5.04, 0.73, 29.59], [4.95, 3.32, 27.25], [4.54, 0.72, 27.03], [4.73, 8.54, 40.85], [4.73, 5.94, 40.21], [4.76, 8.55, 38.21], [4.76, 5.94, 37.66], [4.74, 8.56, 35.36], [4.74, 5.96, 34.95], [4.75, 8.57, 32.76], [4.75, 5.96, 32.35], [4.6, 8.59, 29.98], [5.11, 5.97, 29.8], [4.94, 8.57, 27.34], [4.44, 5.93, 27.42]], "largest_force_eV_per_A": 0.06}, "notes_on_the_results": {"warnings": ["The joined cell has rearranged, moving an atom of In in InPO₄ by 1.4 Å, and another search could end elsewhere.", "Alone, the slab of InPO₄ has rearranged, moving an atom of O by 1.5 Å. Its bare levels are that slab's, and the work is measured against it."]}, "run_times": ["structure search with the learned potential PET-MAD and D3 (132 atoms): 412 s on 16 vCPUs (AMD EPYC).", "r²SCAN+rVV10 potentials and edges of a bulk crystal in our DFT code (12 atoms): 8 s on 16 vCPUs (AMD EPYC).", "HSE06 band edges of a bulk crystal in our DFT code (12 atoms): 18 s on 16 vCPUs (AMD EPYC).", "r²SCAN+rVV10 relaxation of a slab in our DFT code, 3 runs (48 to 132 atoms): 112 to 1,423 s each on 16 vCPUs (Intel Xeon).", "r²SCAN+rVV10 single point of a slab in our DFT code, 3 runs (48 to 132 atoms): 55 to 333 s each on 16 vCPUs (Intel Xeon)."]}